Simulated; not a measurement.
{"property": "nucleation of a metal on a surface: a small cluster, flat against heaped", "metal": "Ni", "atoms": 6, "substrate": "Si(111), with one CH₃ on each top Si atom", "series": ["Ni clusters on Si(111), with one CH₃ on each top Si atom, by the number of atoms", "Clusters of 6 atoms on Si(111), with one CH₃ on each top Si atom, by the metal", "Clusters of 6 Ni atoms, by the substrate"], "slab": "The slab was cut from the bulk crystal, with 3 bilayers and an H-capped back. The lowest bilayer and its H are held. Its cell has 99 atoms. A cluster on top may be only metastable, and bindings can't be compared between metals here.", "method": "Plane-wave PAW DFT, with a dipole correction, a 2×2 k-mesh and 0.03 eV of Gaussian smearing, from which the energies are extrapolated to none. r²SCAN+rVV10 (cutoff 510 eV) chose the structures. PBEsol (510 eV) and rev-vdW-DF2 (510 eV) relaxed those again wherever they give a value, with no wider search. All are on r²SCAN+rVV10's lattice. HSE06+D3(BJ) (510 eV) gives single points on r²SCAN+rVV10's structures. In the DFT code each final energy had a search for lower electronic states with collinear spins, which doesn't try every magnetic order. There is no spin–orbit, zero-point or thermal term, and no vibrations were calculated. The free atom is in each method's lowest state, which needn't be the real atom's.", "search": "The learned potentials PET-MAD-S v1.6.0 and PET-OMat-S v1.0.0 (with D3) and a third one relaxed 594 random, grown and altered starts, some of them as deep as the lone adatom, and any that split or came within 4.3 Å of its periodic image was dropped. r²SCAN+rVV10 at 450 eV on a 1×1 k-mesh shifted off Γ began to relax 31 of their low structures, and went on with 12, of which 8 had the full settings. A potential also chose some of the relaxations' steps, but every structure here ends on DFT's own forces (at most 0.06 eV/Å, or 0.08 in the other relaxed methods).", "definitions": "A cluster is heaped if an atom sits on top of others, or stands over 1.2 Å above one and clearly further from the slab, so an upright one counts. Any other is called flat, and can be tilted, puckered or even three-dimensional. Either may be a saddle. One under which a bond of the slab has parted counts apart, as reacted. Reactions, alloying and defects weren't searched for. But for their difference, the energies are of the lower of flat and heaped, and a positive binding is a gain.", "known_errors": "This method missed our own marks against measurements. In r²SCAN+rVV10, dimers' binding on metals had a median error of 47% (0.09 eV; always guessing the measured median gives 34%), too strong in 6 of 14, with the right sign in 10 of 11 changes over 0.1 eV. Lone atoms' binding, nearly all on metals, had a median error of 26% (0.53 eV; always guessing the measured median gives 15%), too strong in 21 of 26, with the right sign in 48 of 62 changes over 0.1 eV. Whether the flat cluster of six is the lower gave the observed wetting in 50 of 59 pairs, and wrongly said 'wets' in 9 and 'does not wet' in 0, while guessing that metals alone are wetted gets 50. No nitride, silica or passivated face was among these. A search of twice the effort from another seed, on 25 random pairs of this sort, ended over 0.1 eV lower for 8 of 129 structures and as much higher for 1 (by at most 1.2 eV, or 11% of that one's binding against free atoms). It found 6 forms that the first hadn't, and missed 3. With a denser mesh (and a metal one layer thicker) or a wider sheet, the binding per atom of 12 clusters of four against free atoms moved by at most 0.09 eV (2%). Heaped less flat moved by at most 0.11 eV (10% of its mean size), but for one case whose new search missed the lowest heap, by 2.0 eV.", "doubts": ["Some of these results are doubtful; see the notes after them."], "note": "Its flat form's atoms differ in height by 2.0 Å, so that form isn't a level layer.", "energies_eV": {"binding per atom, against lone adatoms": {"r²SCAN+rVV10": 0.31, "HSE06+D3(BJ)": 0.3}, "binding of the last atom, against a lone adatom": {"r²SCAN+rVV10": 0.57}, "energy per atom over the bulk metal": {"r²SCAN+rVV10": 0.49}, "binding per atom, against free atoms": {"r²SCAN+rVV10": 4.36, "HSE06+D3(BJ)": 3.5}, "binding against two clusters, of 4 and 2 atoms": {"r²SCAN+rVV10": 0.77, "HSE06+D3(BJ)": 0.65}, "binding against two clusters, of 3 and 3 atoms": {"r²SCAN+rVV10": 1.0}}, "agreement_on_the_sign": {"binding per atom, against lone adatoms": "all 2 methods agree"}, "changes_of_form": ["In PBEsol the flat cluster fell apart.", "In rev-vdW-DF2 the flat cluster fell apart."], "reacted_over_the_lowest_intact_in_r²SCAN+rVV10_eV": 0.84, "structures_in_r²SCAN+rVV10": {"surface_cell_ang": [[11.53, 0.0], [-5.77, 9.99]], "flat": {"shape": "three-dimensional", "raised_atoms": 0, "distances_between_neighbours_ang": [2.56, 2.68, 2.77, 2.78, 2.83], "each_atom's_nearest_in_the_slab_ang": ["Si 2.20, Si 2.26, Si 2.33, Si 2.34, Si 2.37, Si 2.40", "Si 2.34, Si 2.44, Si 2.47, Si 2.48, Si 2.61, Si 2.62", "Si 2.20, Si 2.28, Si 2.32, Si 2.36, Si 2.39, Si 2.39", "Si 2.26, Si 2.28, Si 2.32, Si 2.33, Si 2.34, Si 2.35", "Si 2.23, Si 2.42, Si 2.43, Si 2.45, Si 2.46, Si 2.50", "Si 2.21, Si 2.27, Si 2.34, Si 2.36, Si 2.36, Si 2.40"], "heights_over_the_clean_slab's_highest_atom_but_H_ang": [-2.52, -4.12, -2.54, -2.47, -4.43, -2.56], "largest_move_of_a_slab_atom_but_H_ang": 0.29, "bader_charge_e": -2.17, "atoms'_Hirshfeld_moments_muB": [0.0, 0.0, 0.0, 0.0, 0.0, 0.0], "moment_of_the_cell_muB": 0.0, "highest_filled_and_lowest_empty_level_on_the_mesh_from_the_vacuum_eV": [-3.1, -2.97], "binding_within_the_cluster_lifted_off_and_frozen_eV": 7.1, "binding_of_that_frozen_cluster_to_the_slab_eV": 19.05, "distance_to_its_periodic_image_ang": 6.6, "atoms_from_its_middle_ang": ["Ni 2.12 0.14 0.59", "Ni 0.29 1.45 -1.01", "Ni -1.64 0.10 0.56", "Ni 0.25 3.41 0.64", "Ni -1.21 -1.89 -1.32", "Ni 0.20 -3.20 0.54"], "nearest_slab_atoms_ang": ["Si 0.25 -1.00 0.40", "Si 0.59 -0.76 -2.00", "Si 2.27 2.38 0.40", "Si -1.75 2.37 0.42", "Si -1.74 -4.38 0.46", "Si 0.28 5.72 0.47", "Si -3.66 -1.05 0.48", "Si 4.15 -1.00 0.41", "Si 0.24 1.22 1.45", "Si 2.25 -4.33 0.42", "Si -1.64 2.40 -1.95", "Si 2.16 4.55 1.37", "Si -1.66 4.58 1.34", "Si -1.75 -2.15 1.37", "Si 0.27 -5.46 1.26", "Si 2.20 -2.12 1.31", "Si -3.63 1.20 1.30", "Si 4.16 1.22 1.26", "Si 0.38 -3.07 -2.70", "Si -1.58 -4.24 -1.89", "Si -3.44 -1.00 -1.88", "Si 2.36 2.42 -1.96", "Si -1.49 0.18 -2.70", "Si 0.36 3.46 -2.70", "Si -3.50 -3.19 -2.72", "Si 2.52 0.23 -2.75", "H -0.13 -4.57 3.56", "H -2.60 1.18 3.57", "H 3.61 0.42 3.56", "H 1.73 -1.25 3.59", "H -0.68 4.57 3.63", "H 1.68 3.76 3.68", "H -0.66 -2.06 3.62", "Si 2.28 -4.24 -1.92", "Si 0.36 5.67 -1.89"]}, "heaped": {"shape": "three-dimensional", "raised_atoms": 2, "distances_between_neighbours_ang": [2.29, 2.46, 2.51, 2.52, 2.56, 3.13], "each_atom's_nearest_in_the_slab_ang": ["Si 2.25, Si 2.31, Si 2.33, Si 2.33, Si 2.34, Si 2.39", "Si 2.29, Si 2.31, Si 2.34, Si 2.39, Si 2.48, Si 2.50", "H 1.70, C 1.98, Si 2.16, Si 2.25", "Si 2.22, Si 2.29, Si 2.30, Si 2.35, Si 2.35, Si 2.40", "Si 2.26, Si 2.27, Si 2.29, Si 2.31, Si 2.35, Si 2.48", "H 1.68, H 1.69, C 2.12, C 2.13, Si 2.43"], "heights_over_the_clean_slab's_highest_atom_but_H_ang": [-2.24, -4.08, -0.6, -2.6, -2.17, -0.22], "largest_move_of_a_slab_atom_but_H_ang": 0.51, "bader_charge_e": -1.52, "atoms'_Hirshfeld_moments_muB": [0.0, 0.0, 0.0, 0.0, 0.0, 0.0], "moment_of_the_cell_muB": 0.0, "highest_filled_and_lowest_empty_level_on_the_mesh_from_the_vacuum_eV": [-3.01, -2.78], "binding_within_the_cluster_lifted_off_and_frozen_eV": 9.3, "binding_of_that_frozen_cluster_to_the_slab_eV": 13.54, "distance_to_its_periodic_image_ang": 7.7, "atoms_from_its_middle_ang": ["Ni -1.81 1.24 -0.26", "Ni -1.26 -1.23 -2.09", "Ni -0.48 -0.20 1.39", "Ni 1.99 1.26 -0.62", "Ni 0.15 -2.06 -0.18", "Ni 1.43 1.00 1.76"], "nearest_slab_atoms_ang": ["H 0.64 1.90 2.95", "H 1.97 -0.05 2.97", "H -1.17 -0.61 2.89", "C -1.99 -1.15 2.27", "H 2.98 2.26 2.40", "C 0.19 2.66 2.19", "C 2.46 -0.81 2.24", "Si -2.09 -1.08 0.24", "Si 0.08 0.14 -0.76", "Si 2.07 -3.15 -0.65", "Si 3.98 0.13 -0.71", "Si 2.05 -0.89 0.34", "Si 0.16 0.21 -3.17", "Si 2.04 3.55 -0.71", "Si 0.14 -4.34 0.19", "Si -1.83 -3.23 -3.10", "Si -1.79 3.52 -0.66", "Si 0.14 2.40 0.26", "Si -3.86 0.19 -0.69", "Si -3.79 2.42 0.17", "Si -1.81 -3.24 -0.71", "Si 0.13 -2.08 -3.84", "Si 3.98 2.40 0.08", "H -1.91 -2.19 2.58", "H 3.53 -0.69 2.39", "H -2.91 -0.70 2.64", "H 0.67 3.60 2.44", "H -0.85 2.67 2.53", "C 4.00 2.37 1.99", "Si -3.70 0.14 -3.04", "H 2.12 -1.74 2.68", "H -3.24 1.57 2.45", "H 0.48 -3.52 2.52", "Si -1.80 1.30 -3.84", "Si -3.74 -2.08 -3.84", "Si 2.11 1.28 -3.85", "H 4.58 1.53 2.37", "C 0.06 -4.44 2.09", "C -3.83 2.41 2.07", "Si 2.04 3.51 -3.06", "Si 4.01 0.13 -3.06"]}, "reacted": {"shape": "three-dimensional", "distances_between_neighbours_ang": [2.43, 2.46, 2.47, 2.47, 2.66, 2.67], "each_atom's_nearest_in_the_slab_ang": ["Si 2.24, Si 2.28, Si 2.31, Si 2.34, Si 2.41, Si 2.42", "Si 2.28, Si 2.35, Si 2.35, Si 2.40, Si 2.41, Si 2.46", "Si 2.24, Si 2.30, Si 2.31, Si 2.33, Si 2.40, Si 2.43", "Si 2.24, Si 2.27, Si 2.28, Si 2.33, Si 2.34, Si 2.47", "Si 2.09, Si 2.24, Si 2.25, Si 2.25", "Si 2.31, Si 2.32, Si 2.33, Si 2.34, Si 2.45, Si 2.53"], "heights_over_the_clean_slab's_highest_atom_but_H_ang": [-2.28, -3.62, -2.26, -2.22, -1.17, -2.49], "slab_bonds_parted": {"Si–Si": 3}, "largest_move_of_a_slab_atom_but_H_ang": 1.24, "atoms'_Hirshfeld_moments_muB": [0.0, 0.0, 0.0, 0.0, 0.0, 0.0], "moment_of_the_cell_muB": 0.0, "work_function_eV": 3.33, "distance_to_its_periodic_image_ang": 6.7, "atoms_from_its_middle_ang": ["Ni 0.96 -1.61 0.06", "Ni -1.12 -0.64 -1.28", "Ni -0.90 1.65 0.08", "Ni -2.85 -1.62 0.12", "Ni 1.04 0.59 1.17", "Ni 2.86 1.63 -0.15"], "nearest_slab_atoms_ang": ["Si 0.83 0.48 -0.91", "Si -0.92 -2.79 -0.23", "Si -4.75 -2.73 -0.28", "Si -0.90 -0.53 1.17", "Si -2.87 0.62 -0.22", "Si 2.97 -0.49 0.77", "Si 1.08 2.81 0.79", "Si 1.12 -3.82 0.61", "Si -2.75 2.90 0.61", "Si 4.96 0.66 -0.35", "Si -0.74 3.94 -0.32", "Si -4.80 -0.49 0.68", "Si 3.02 3.96 -0.34", "Si 3.04 -2.60 -0.33", "Si -2.83 -3.90 0.67", "Si -0.49 -2.46 -2.63", "Si -2.38 0.82 -2.63", "Si 4.97 2.87 0.46", "Si -2.46 -1.41 -3.42", "H 2.80 0.22 3.17", "H 0.50 2.49 3.18", "C 3.24 -0.65 2.67", "C 1.14 3.20 2.67", "H -2.27 -1.47 3.17", "H 0.74 -3.01 2.92", "H -1.78 2.90 2.90", "Si 1.54 0.90 -3.01", "H 2.70 -1.53 3.02", "H 2.16 3.06 3.04", "Si -4.41 -2.53 -2.63", "C -1.43 -0.81 2.99", "H 4.35 2.15 2.76", "C -2.80 2.96 2.51", "H -0.56 -1.21 3.52", "C 1.19 -3.91 2.51", "H -3.88 -0.12 2.95", "H -3.42 -3.28 3.02"]}}, "states_in_HSE06+D3(BJ)": {"flat": {"moment_of_the_cell_muB": 0.0, "highest_filled_and_lowest_empty_level_on_the_mesh_from_the_vacuum_eV": [-3.16, -2.75]}, "heaped": {"moment_of_the_cell_muB": 0.0, "highest_filled_and_lowest_empty_level_on_the_mesh_from_the_vacuum_eV": [-3.13, -2.61]}, "clean slab": {"band_edges_from_the_vacuum_on_a_3x3_mesh_through_Gamma_eV": [-4.23, -2.56]}}, "lone_adatom": {"binding_against_the_free_atom_eV": {"r²SCAN+rVV10": 4.04, "PBEsol": 4.96, "rev-vdW-DF2": 4.07, "HSE06+D3(BJ)": 3.2}, "in_r²SCAN+rVV10": {"each_atom's_nearest_in_the_slab_ang": ["Si 2.28, Si 2.28, Si 2.28, Si 2.36, Si 2.36, Si 2.36"], "heights_over_the_clean_slab's_highest_atom_but_H_ang": [-2.61], "largest_move_of_a_slab_atom_but_H_ang": 0.06, "bader_charge_e": -0.28, "atoms'_Hirshfeld_moments_muB": [0.0], "moment_of_the_cell_muB": 0.0, "highest_filled_and_lowest_empty_level_on_the_mesh_from_the_vacuum_eV": [-3.67, -2.8]}}, "free_atom's_unpaired_electrons": {"r²SCAN+rVV10": 2.0, "PBEsol": 2.0, "rev-vdW-DF2": 2.0, "HSE06+D3(BJ)": 2.0}, "bulk_metal_cohesive_energy_eV": {"r²SCAN+rVV10": 4.85, "PBEsol": 5.46, "rev-vdW-DF2": 4.88}, "clean_slab_in_r²SCAN+rVV10": {"band_edges_from_the_vacuum_on_a_3x3_mesh_through_Gamma_eV": [-3.96, -2.72]}, "other_runs": "Those of the lone adatom, the clean slab and the other references are in this pair's record of two atoms, and each smaller cluster's in its own.", "notes_on_the_results": {"doubts": ["The lone adatom lies 2.6 Å below the slab's highest atom but H, and so in the surface or a hollow of it.", "An atom of the flat cluster of 5 lies 4.1 Å below the slab's highest atom but H, and so in the surface or a hollow of it.", "An atom of the heaped cluster of 5 lies 4.6 Å below the slab's highest atom but H, and so in the surface or a hollow of it.", "An atom of the flat cluster lies 4.4 Å below the slab's highest atom but H, and so in the surface or a hollow of it.", "An atom of the heaped cluster lies 4.1 Å below the slab's highest atom but H, and so in the surface or a hollow of it.", "The cluster that the energies use lies wholly beneath the slab's top layer, so they say nothing of how the metal binds to this surface or wets it.", "The flat cluster lies down in the surface or beneath it, and the heaped one higher, so heaped less flat compares two places, and isn't a preference of shape.", "With 6 Ni, a heaped structure that was about 2.9 eV lower on the rough settings didn't keep that form as it was relaxed further. So the heaped one that is left lies high, and the energies that would rest on it are left out.", "With 5 and 6 Ni a learned potential gave a lower structure that came too near its periodic image, such as an endless chain, so a larger cell may hold a lower and longer shape.", "The program questioned the state or energy of the free atom in rev-vdW-DF2 (unconfirmed_state)."]}, "run_times": ["relaxations with a learned potential, and not DFT, 4 runs (105 atoms): 1 to 27 s each on one shared H100.", "search for a cluster's structures on the learned potential PET-MAD-S v1.6.0 (105 atoms): 1,126 s on 8 vCPUs (AMD EPYC).", "search for a cluster's structures on the learned potential PET-OMat-S v1.0.0 (105 atoms): 806 s on 8 vCPUs (AMD EPYC).", "r²SCAN+rVV10 points of a first look at a cluster (first steps chosen on PET-MAD-S v1.6.0, corrected to them), in the DFT code, 8 runs (105 atoms): 83 to 599 s each on 8 vCPUs (AMD EPYC, Intel Xeon).", "r²SCAN+rVV10 points of a first look at a cluster (first steps chosen on PET-OMat-S v1.0.0, corrected to them), in the DFT code, 10 runs (105 atoms): 96 to 371 s each on 8 vCPUs (AMD EPYC, AMD EPYC 9755, Intel Xeon).", "r²SCAN+rVV10 points of a first look at a cluster, in the DFT code, 4 runs (105 atoms): 111 to 361 s each on 8 vCPUs (AMD EPYC, Intel Xeon).", "r²SCAN+rVV10 points that relax a cluster (first steps chosen on PET-OMat-S v1.0.0, corrected to them), in the DFT code, 7 runs (105 atoms): 32 to 739 s each on 8 vCPUs (AMD EPYC, AMD EPYC 9755, Intel Xeon).", "r²SCAN+rVV10 points that relax a cluster (first steps chosen on PET-MAD-S v1.6.0, corrected to them), in the DFT code, 4 runs (105 atoms): 48 to 130 s each on 8 vCPUs (AMD EPYC, AMD EPYC 9755, Intel Xeon).", "r²SCAN+rVV10 points that relax a cluster, with the search for lower states (first steps chosen on PET-OMat-S v1.0.0, corrected to them), in the DFT code, 5 runs (105 atoms): 447 to 808 s each on 16 vCPUs (AMD EPYC, Intel Xeon).", "r²SCAN+rVV10 points that relax a cluster, with the search for lower states (first steps chosen on PET-MAD-S v1.6.0, corrected to them), in the DFT code, 3 runs (105 atoms): 346 to 469 s each on 16 vCPUs (AMD EPYC, Intel Xeon).", "search for a cluster's structures at the lone adatom's depth, on the learned potential PET-MAD-S v1.6.0, 2 runs (105 atoms): 222 to 273 s each on 16 vCPUs (AMD EPYC).", "search for a cluster's structures at the lone adatom's depth, on the learned potential PET-OMat-S v1.0.0, 2 runs (105 atoms): 229 to 301 s each on 16 vCPUs (AMD EPYC).", "r²SCAN+rVV10 points of a first look at a cluster (first steps chosen on PET-MAD-S v1.6.0, corrected to them), in the DFT code, 4 runs (105 atoms): 20 to 44 s each on one H100.", "r²SCAN+rVV10 points of a first look at a cluster (first steps chosen on PET-OMat-S v1.0.0, corrected to them), in the DFT code, 5 runs (105 atoms): 17 to 26 s each on one H100.", "r²SCAN+rVV10 points that relax a cluster (first steps chosen on PET-MAD-S v1.6.0, corrected to them), in the DFT code (105 atoms): 48 s on one H100.", "PBEsol points that relax a cluster, with the search for lower states (first steps chosen on PET-MAD-S v1.6.0, corrected to them), in the DFT code (105 atoms): 722 s on 16 vCPUs (Intel Xeon).", "rev-vdW-DF2 points that relax a cluster, with the search for lower states (first steps chosen on PET-MAD-S v1.6.0, corrected to them), in the DFT code (105 atoms): 223 s on 16 vCPUs (AMD EPYC).", "HSE06+D3(BJ) single point of a cluster on its slab, with the search for lower states, in the DFT code (105 atoms): 50 s on one H100.", "r²SCAN+rVV10 single points of a cluster lifted off its slab, with the search for lower states, in the DFT code, 2 runs (6 atoms): 1,144 to 2,733 s each on 8 vCPUs (AMD EPYC, Intel Xeon).", "PBEsol points that relax a cluster, with the search for lower states (first steps chosen on PET-OMat-S v1.0.0, corrected to them), in the DFT code (105 atoms): 291 s on 16 vCPUs (Intel Xeon).", "rev-vdW-DF2 points that relax a cluster, with the search for lower states (first steps chosen on PET-OMat-S v1.0.0, corrected to them), in the DFT code (105 atoms): 346 s on 16 vCPUs (AMD EPYC 9755).", "HSE06+D3(BJ) single point of a cluster on its slab, with the search for lower states, in the DFT code (105 atoms): 2,814 s on 32 vCPUs (Intel Xeon).", "r²SCAN+rVV10 points that relax a cluster, with the search for lower states, in the DFT code (105 atoms): 39 s on one H100."]}